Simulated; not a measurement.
{"series": "H at the (10-12)[1-210] symmetric tilt boundary of hcp metals", "what_changes": "the host", "about": "These values are gathered from the members' own records, and the series may have further members that aren't given here. A pair of members is compared in the methods that have both. The methods disagree on it if two put it in opposite orders, each by more than any stated margin, and it's otherwise too close to tell if one is within that margin. Signs are counted likewise. A percentage is null where the mean size is within the margin. Agreement between methods doesn't show that they're right.", "quantities": [{"quantity": "segregation energy, in eV: the guest's lowest form at the boundary less its lowest in the bulk, so negative where it's bound", "methods_and_checks": [{"for": ["Co"], "about": "In our tests on 14 cases in metals, twice the area moved the lowest segregation energy by 0.04 eV on average (6% of the mean size, and at most 0.20 eV), and the change in the work of separation by 0.05 eV on average (5% of the mean size, and at most 0.39 eV). Harder searches on other potentials found a form over 0.05 eV lower, in the bulk or at the boundary, in none of 40 random cases, and on the faces in 1 of 40. This sort missed its lab check, of segregation energies in metals. Differences between guests' enthalpies in one metal were off by 0.43 eV, or 139% of their measured size. The median of three of our higher-energy boundaries stood for a polycrystal. Ours is the lowest site's energy at 0 K, while a measurement is made hot, and averages over many sites."}, {"for": ["Ru"], "about": "r²SCAN relaxations, from a learned potential's search, with the other methods as single points on those structures, scaled to their own lattices. They're at 0 K, with one guest in a small periodic cell. In our tests on 14 cases in metals, twice the area moved the lowest segregation energy by 0.04 eV on average (6% of the mean size, and at most 0.20 eV), and the change in the work of separation by 0.05 eV on average (5% of the mean size, and at most 0.39 eV). Harder searches on other potentials found a form over 0.05 eV lower, in the bulk or at the boundary, in none of 40 random cases, and on the faces in 1 of 40. This sort missed its lab check, of segregation energies in metals. Differences between guests' enthalpies in one metal were off by 0.43 eV, or 139% of their measured size. The median of three of our higher-energy boundaries stood for a polycrystal. Ours is the lowest site's energy at 0 K, while a measurement is made hot, and averages over many sites."}], "members": [{"member": "Co"}, {"member": "Ru", "r²SCAN": -0.09, "PBEsol": -0.11, "RPBE": -0.08}]}, {"quantity": "change in the ideal work of separation, in eV for each guest, when the boundary is parted into two free faces, with the guest in its lowest form on or just under either face", "methods_and_checks": [{"for": ["Co"], "about": "In our tests on 14 cases in metals, twice the area moved the lowest segregation energy by 0.04 eV on average (6% of the mean size, and at most 0.20 eV), and the change in the work of separation by 0.05 eV on average (5% of the mean size, and at most 0.39 eV). Harder searches on other potentials found a form over 0.05 eV lower, in the bulk or at the boundary, in none of 40 random cases, and on the faces in 1 of 40. This sort passed its lab check, of the sign of a guest's effect on cohesion in metals. Most of those measurements are loose, and the size of the change is unchecked."}, {"for": ["Ru"], "about": "r²SCAN relaxations, from a learned potential's search, with the other methods as single points on those structures, scaled to their own lattices. They're at 0 K, with one guest in a small periodic cell. In our tests on 14 cases in metals, twice the area moved the lowest segregation energy by 0.04 eV on average (6% of the mean size, and at most 0.20 eV), and the change in the work of separation by 0.05 eV on average (5% of the mean size, and at most 0.39 eV). Harder searches on other potentials found a form over 0.05 eV lower, in the bulk or at the boundary, in none of 40 random cases, and on the faces in 1 of 40. This sort passed its lab check, of the sign of a guest's effect on cohesion in metals. Most of those measurements are loose, and the size of the change is unchecked."}], "members": [{"member": "Co"}, {"member": "Ru", "r²SCAN": -0.82, "PBEsol": -0.71, "RPBE": -0.77}]}]}